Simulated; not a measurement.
{"formula": "Y5Fe2Se2", "space_group": "Cmcm", "property": "orbital make-up of the electronic states", "method": {"name": "r²SCAN, with Löwdin's projections of the states", "program": "our DFT code", "known_error": "In our tests on 61 crystals, our DFT code and VASP agreed within 0.05 eV on a centre and 1 point on a share nine times in ten, but another choice of orbitals often changes a share by 10 to 60% of itself, and typically moves a centre by 0.1 eV, or by 0.3 for an early metal's d and 0.7 for a metal's p."}, "notes": ["Our DFT code projects the states on free atoms' orbitals, made orthogonal by Löwdin's method, and our own script averages over energy, so counts and shares are approximate.", "A shell's centre is the mean energy of the middle 80% of its filled states, over all its element's atoms, and its marks are the means around their 10% and 90% points. Its count includes its share of the bonds, so a formally empty shell has one too.", "Energies are from the Fermi level, and states are counted down to −12 eV, or −17 for Y 4d and Se 4p. A shell may have gaps between its marks, so its centre is a mean and needn't be a level. Weight in a distant band can pull a mark far out, and the centre too.", "Densities of states are of both spins, and are converged to about 5%, except beside narrow peaks and in dips. Those at the Fermi level are averaged over about 0.1 eV, so beside a steep edge they take in its tail.", "The rest of the states lies in shells that aren't named, such as most elements' outer s, or in no orbital, as between the atoms. Most metals' empty p shells aren't projected on, so their neighbours' counts and shares take in part of that weight.", "The d shell of Y is wide enough to take in part of the neighbours' states, so its weight in the filled states and at the Fermi level can be too high.", "These states are calculated without spin–orbit coupling, which would split Se 4p.", "The remaining notes are on the crystal's structure and ground state.", "r²SCAN can give a metal moments that are too large, or that the real one lacks, and can choose the wrong order."], "caution": "The crystal's structure or ground state is in some doubt; see the notes after the results.", "values": {"filled_shells": {"Y 4d": {"electrons_per_atom": 2.1, "centre_eV": -2.02, "lower_mark_eV": -5.8, "upper_mark_eV": -0.3}, "Fe 3d": {"electrons_per_atom": 6.8, "centre_eV": -2.18, "lower_mark_eV": -3.5, "upper_mark_eV": -0.7}, "Se 4p": {"electrons_per_atom": 4.7, "centre_eV": -4.59, "lower_mark_eV": -5.6, "upper_mark_eV": -3.0}}, "states_at_the_fermi_level_per_eV_per_atom": 0.56, "mean_states_per_eV_per_atom_in_ranges_from_the_fermi_level": {"−1.5 to 0 eV": 0.8, "−0.3 to 0 eV": 0.59, "0 to 0.3 eV": 0.68, "0 to 1.5 eV": 0.86}, "shares_at_the_fermi_level_percent": {"Y 4d": 59, "Fe 3d": 26, "Se 4p": 2, "the rest": 13}, "states_at_the_fermi_level_per_eV_per_atom_of_its_element": {"Y 4d": 0.6, "Fe 3d": 0.66, "Se 4p": 0.06}}, "structure": {"cell": {"a": 3.877, "b": 14.76, "c": 14.721}, "sites": [["Y", "4c", 0, 0.1045, 0.25], ["Y", "8f", 0, 0.25, 0.6163], ["Y", "8f", 0, 0.4603, 0.1143], ["Fe", "4c", 0, 0.3176, 0.25], ["Fe", "4c", 0, 0.904, 0.25], ["Se", "8f", 0, 0.1163, 0.0386]], "relaxed_in": "r²SCAN", "starting_structure": "a guess, made by putting other elements into another crystal's structure, and relaxing or resizing it with learned potentials"}, "ground_state": {"method": "r²SCAN", "program": "our DFT code", "energy_above_hull_meV_per_atom": 74, "magnetic_order": "antiferromagnetic"}, "notes_on_the_results": {"notes": ["Within 1.5 eV of the Fermi level the density of states, per eV and atom and averaged over about 0.1 eV, is highest (1.06) at −0.55 eV. It stays above half of that from −2.03 to −0.38 eV, which reaches beyond those 1.5 eV. Within 1.5 eV of the Fermi level it is lowest (0.49) at −0.30 eV.", "The remaining notes are on the crystal's structure and ground state.", "In its magnetic order, a distortion shifts atoms by up to 0.02 Å, which is averaged out in the structure that is given."]}, "run_times": {"this_property": ["Our DFT code, r²SCAN single point with density of states, with its SCF unconverged (36 atoms, 243 k-points, 1,445-point k-mesh for the density of states, spin-polarised): 69 min on 16 vCPUs (AMD EPYC).", "Our DFT code, r²SCAN single point with density of states (36 atoms, 243 k-points, 1,445-point k-mesh for the density of states, spin-polarised): 30 min on 32 vCPUs (Intel Xeon).", "Together these used 35 vCPU-hours."]}}